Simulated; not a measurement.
{"title": "P dissolved in orthorhombic MoN, between its sites and at its vacancies", "series": ["Light impurities in orthorhombic MoN, at Mo vacancies", "Light impurities in orthorhombic MoN, at N vacancies", "Light impurities in orthorhombic MoN, between the sites", "P in conducting nitrides, at vacancies", "P in conducting nitrides, between the sites"], "method": "Plane-wave PAW DFT in VASP 6.6.1, in a neutral periodic cell of the ideal crystal, of fixed size, with no spin–orbit coupling. The supercells have no spin, though PBEsol tested the guest's main structures for a moment. The learned potentials PET-OMat-S 1.0 and PET-MAD-S 1.6 proposed structures and shaped the optimiser's steps, and give none of the values. r²SCAN relaxed them with quicker settings: a coarse 2×2×2 k-mesh, a smearing of 0.2 eV, a cutoff of 400 eV, and softer PAW datasets, some with fewer semicore shells. Those also gave the guest's force constants, by central differences with the host held still. Its final energies are single points at 500 eV, with the recommended or harder datasets, on a 6×6×5 mesh in the coarse mesh's density (Harris's energy), extrapolated from a smearing of 0.1 eV to none. For those each structure was given any symmetry that it had within 0.1 Å, and stretched to those datasets' lattice, which was relaxed at 800 eV. r²SCAN+rVV10, PBEsol and RPBE gave single points at those structures on the coarse mesh, stretched to each one's own lattice (for r²SCAN+rVV10 only to first order, by the pressure), and take r²SCAN's correction for the mesh and its force constants. Each relaxed its own gases and elements.", "search": "Each potential relaxed the guest from starts all over the crystal and within 2.8 Å of each vacancy, and shook the lowest forms. Forms with a neighbour of another element in the vacancy, and the guest at that neighbour's site, were also sought. r²SCAN screened the unlike low ones by single points, and relaxed the likeliest. A lower form can be missed, and the guest meets no other defect or guest. Twenty random cases were searched again, harder and from another seed but with the same potentials. They gave no lower interstitial, and one trap that was 0.04 eV lower. ", "definitions": "A solution energy is that of putting one guest atom in the crystal, in the lowest form found, and is positive where that costs energy. It's static unless it has the zero-point energies, of the guest and the gas alone. At a vacancy the guest may take the empty site or lie beside it, and the removed atom joins its own pure element (body-centred cubic Mo; N₂ gas), so those energies are lower in a crystal that is poor in that element, and the sites are not for one equilibrium. A binding energy is that gained when an interstitial guest meets a vacancy that is already there. A solubility is the guests per host atom in equilibrium with 1 bar of each named gas, for an ideal gas and guests that don't meet. Above about −2 it only says how far the guest's activity must fall for the solution to be dilute, and any compound that the guest forms with the host would cap it. Values at a temperature count the guest's own harmonic vibrations and its equivalent places, but not the host's vibrations, expansion, melting or changes of phase, which can be worth a decade or two. A relaxation volume is the defect's swelling of the crystal at a fixed shape: the rise in the cell's pressure times its volume, over the bulk modulus for an even scaling of the perfect crystal. A free crystal's can differ much where the crystal is anisotropic or its atoms shift under pressure, and a small one even in sign. The strain energy is roughly what the even swelling would release, and hasn't been taken off.", "known_errors": "We found no sound measurement for this sort of guest and host, so these values are unchecked. In tests, a still finer mesh moved solution and binding energies by up to 0.07 eV (6%) in eight cases, harder datasets at 600 eV by up to 0.04 eV (1%) in six, and a self-consistent density moved five solution energies by up to 0.03 eV (1%). Seventeen metals' vacancies were within 3% of a second program's. The fine mesh's own correction can be 0.6 eV (20 to 60%), so the other methods, which borrow it, aren't wholly independent. The cell's size wasn't tested. Relaxation volumes come from the coarse mesh, and were up to 12% off for five interstitials, and probably about 20% for copper's vacancy, though one doubtful test gave 50%.", "doubts": ["Some of these results are doubtful; see the notes after them."], "host": {"name": "orthorhombic MoN", "structure": "MnP type, a distortion of the NiAs stacking, as a model of the hexagonal δ phase, which is unstable at 0 K in r²SCAN", "space_group": "Pnma (62)", "r²SCAN lattice constants, Å": [5.625, 2.857, 5.024], "r²SCAN bulk modulus, under a uniform stretch with no relaxation, GPa": 370, "supercell": "96 sites, about 10 Å or more from their images", "formation energy, eV per atom": {"r²SCAN": -0.5, "r²SCAN+rVV10": -0.58, "PBEsol": -0.61, "RPBE": -0.23}, "r²SCAN mean Bader charges, e": {"Mo": 1.46, "N": -1.46}}, "forms": {"as an interstitial": {"solution energy, eV": {"from P₂ gas": {"static": {"r²SCAN": 3.6, "r²SCAN+rVV10": 3.53, "PBEsol": 3.48, "RPBE": 3.54}, "with zero-point energies": {"r²SCAN": 3.66, "r²SCAN+rVV10": 3.59, "PBEsol": 3.54, "RPBE": 3.61}}, "from PH₃, leaving H₂": {"static": {"r²SCAN": 4.57, "r²SCAN+rVV10": 4.5, "PBEsol": 4.55, "RPBE": 4.35}, "with zero-point energies": {"r²SCAN": 4.41, "r²SCAN+rVV10": 4.35, "PBEsol": 4.4, "RPBE": 4.21}}}, "agreement": "r²SCAN, r²SCAN+rVV10, PBEsol and RPBE put the static solution energy from P₂ gas from 3.48 to 3.60 eV, a spread of 3% of r²SCAN's value.", "log₁₀ of the solubility in this form": {"under P₂": {"100 °C": {"r²SCAN": -54.1, "r²SCAN+rVV10": -53.2, "PBEsol": -52.7, "RPBE": -53.6}, "400 °C": {"r²SCAN": -32.1, "r²SCAN+rVV10": -31.7, "PBEsol": -31.5, "RPBE": -32.0}, "800 °C": {"r²SCAN": -21.9, "r²SCAN+rVV10": -21.6, "PBEsol": -21.6, "RPBE": -21.9}}, "under PH₃ and H₂": {"100 °C": {"r²SCAN": -60.4, "r²SCAN+rVV10": -59.6, "PBEsol": -60.4, "RPBE": -57.7}, "400 °C": {"r²SCAN": -33.2, "r²SCAN+rVV10": -32.8, "PBEsol": -33.3, "RPBE": -31.9}, "800 °C": {"r²SCAN": -20.5, "r²SCAN+rVV10": -20.2, "PBEsol": -20.6, "RPBE": -19.7}}}, "r²SCAN's lowest form": {"form": "The guest is on a site of N, 0.03 Å from its centre. Site with no atom of its own within 0.7 Å: N (3.4 Å from the guest). An atom of N (2.7 Å from the guest) lies off the sites, or shares one. An atom of N (3.9 Å from the guest) lies off the sites, or shares one.", "guest's nearest atoms' distances, Å": {"Mo": [2.33, 2.33, 2.33, 2.34, 2.36, 2.37], "N": [2.73, 2.86, 2.9, 2.92, 2.97, 2.98, 3.01]}, "guest's Bader charge, e": -0.9, "guest's Bader volume, Å³": 13.5, "quanta of the guest's vibrations, meV": [55, 57, 60], "relaxation volume, Å³": 19.1, "strain energy of the fixed cell, eV": 0.44, "atoms around the guest (x y z from it, Å)": "Mo 1.37 -1.59 -1.00; Mo 1.41 1.55 -1.02; Mo -1.53 -1.58 -0.76; Mo 1.37 0.07 1.90; Mo -1.48 -0.23 1.83; Mo -1.43 1.55 -1.07; N -2.20 1.39 0.80; N 0.02 2.86 0.02; N 0.02 -2.90 0.05; N -0.14 -1.48 -2.51; N -0.04 -1.48 2.57; N -0.16 1.41 2.61; N -0.01 1.45 -2.64; N 2.66 1.43 0.80; N 2.68 -1.46 0.88; N -2.81 0.00 -1.67; N 2.81 -0.04 -1.71; N -2.97 -1.41 0.81; Mo 1.35 -0.08 -3.23"}, "other low forms": [{"static energy over that form, eV": {"r²SCAN": 0.03, "r²SCAN+rVV10": 0.06, "PBEsol": 0.4, "RPBE": 0.22}, "in r²SCAN": {"form": "The guest is on a site of N, 0.07 Å from its centre. Site with no atom of its own within 0.7 Å: N (2.8 Å from the guest). An atom of N (2.9 Å from the guest) lies off the sites, or shares one. An atom of N (2.9 Å from the guest) lies off the sites, or shares one.", "guest's nearest atoms' distances, Å": {"Mo": [2.32, 2.32, 2.32, 2.33, 2.35, 2.35], "N": [2.83, 2.86, 2.89, 2.92, 2.94, 2.97, 2.98]}, "guest's Bader charge, e": -0.91, "guest's Bader volume, Å³": 13.4, "quanta of the guest's vibrations, meV": [54, 59, 61], "relaxation volume, Å³": 20.5, "strain energy of the fixed cell, eV": 0.5, "atoms around the guest (x y z from it, Å)": "Mo -1.57 -0.01 1.71; Mo -1.66 -1.50 -0.58; Mo 1.35 1.63 -0.97; Mo -1.57 1.59 -0.68; Mo 1.48 -1.64 -0.78; Mo 1.32 0.00 1.95; N -0.05 -2.83 0.08; N 0.47 -1.35 -2.48; N -0.19 1.51 -2.46; N 0.01 2.92 0.09; N -0.86 -1.37 -2.45; N -0.17 1.49 2.56; N -0.19 -1.41 2.63; N 2.62 1.50 0.88; N 2.74 -1.36 0.99; N 2.78 0.03 -1.67; N -2.87 0.08 -1.62; N -2.99 1.48 0.88"}}]}, "at the Mo vacancy": {"lone vacancy's formation energy, eV": {"r²SCAN": 0.98, "r²SCAN+rVV10": 1.16, "PBEsol": 1.38, "RPBE": 0.69}, "solution energy, with the making of the vacancy, eV": {"from P₂ gas": {"static": {"r²SCAN": 2.68, "r²SCAN+rVV10": 2.57, "PBEsol": 2.44, "RPBE": 2.71}, "with zero-point energies": {"r²SCAN": 2.72, "r²SCAN+rVV10": 2.61, "PBEsol": 2.48, "RPBE": 2.76}}, "from PH₃, leaving H₂": {"static": {"r²SCAN": 3.66, "r²SCAN+rVV10": 3.55, "PBEsol": 3.51, "RPBE": 3.52}, "with zero-point energies": {"r²SCAN": 3.48, "r²SCAN+rVV10": 3.37, "PBEsol": 3.34, "RPBE": 3.36}}}, "binding energy, eV": {"static": {"r²SCAN": 1.89, "r²SCAN+rVV10": 2.12, "PBEsol": 2.42, "RPBE": 1.52}, "with zero-point energies": {"r²SCAN": 1.91, "r²SCAN+rVV10": 2.14, "PBEsol": 2.44, "RPBE": 1.54}}, "agreement": "r²SCAN, r²SCAN+rVV10, PBEsol and RPBE put the static binding energy from 1.52 to 2.42 eV, a spread of 48% of r²SCAN's value.", "log₁₀ of the vacancies per host atom that would trap half of the guests": {"100 °C": {"r²SCAN": -25.8, "r²SCAN+rVV10": -28.9, "PBEsol": -33.2, "RPBE": -20.9}, "400 °C": {"r²SCAN": -14.3, "r²SCAN+rVV10": -16.1, "PBEsol": -18.5, "RPBE": -11.7}, "800 °C": {"r²SCAN": -9.0, "r²SCAN+rVV10": -10.1, "PBEsol": -11.7, "RPBE": -7.4}}, "in r²SCAN": {"form": "The guest is on a site of Mo, 0.53 Å from its centre.", "guest's nearest atoms' distances, Å": {"N": [1.74, 1.8, 1.8]}, "guest's Bader charge, e": 1.8, "guest's Bader volume, Å³": 8.5, "quanta of the guest's vibrations, meV": [38, 41, 53], "relaxation volume, Å³": 2.2, "strain energy of the fixed cell, eV": 0.01, "atoms around the guest (x y z from it, Å)": "N 0.95 0.00 1.46; N 0.72 1.35 -0.95; N 0.72 -1.35 -0.95; Mo 2.43 0.00 -0.28; N -2.09 -1.49 0.74; N -2.09 1.49 0.74; N -1.93 0.00 -1.88; Mo -0.55 -1.55 2.28; Mo -0.55 1.55 2.28; Mo -0.56 2.92 0.00; Mo -0.56 -2.92 0.00; Mo -0.54 1.36 -2.80; Mo -0.54 -1.36 -2.80; Mo -3.26 0.00 -0.29; N 0.98 2.87 1.49; N 0.98 -2.87 1.49"}}, "at the N vacancy": {"lone vacancy's formation energy, eV": {"r²SCAN": 2.12, "r²SCAN+rVV10": 2.32, "PBEsol": 2.32, "RPBE": 1.45}, "solution energy, with the making of the vacancy, eV": {"from P₂ gas": {"static": {"r²SCAN": 1.34, "r²SCAN+rVV10": 1.35, "PBEsol": 1.48, "RPBE": 1.1}, "with zero-point energies": {"r²SCAN": 1.4, "r²SCAN+rVV10": 1.41, "PBEsol": 1.54, "RPBE": 1.16}}, "from PH₃, leaving H₂": {"static": {"r²SCAN": 2.32, "r²SCAN+rVV10": 2.32, "PBEsol": 2.55, "RPBE": 1.9}, "with zero-point energies": {"r²SCAN": 2.16, "r²SCAN+rVV10": 2.17, "PBEsol": 2.4, "RPBE": 1.76}}}, "binding energy, eV": {"static": {"r²SCAN": 4.37, "r²SCAN+rVV10": 4.5, "PBEsol": 4.33, "RPBE": 3.89}, "with zero-point energies": {"r²SCAN": 4.37, "r²SCAN+rVV10": 4.5, "PBEsol": 4.32, "RPBE": 3.89}}, "agreement": "r²SCAN, r²SCAN+rVV10, PBEsol and RPBE put the static binding energy from 3.89 to 4.50 eV, a spread of 14% of r²SCAN's value.", "log₁₀ of the vacancies per host atom that would trap half of the guests": {"100 °C": {"r²SCAN": -58.9, "r²SCAN+rVV10": -60.7, "PBEsol": -58.4, "RPBE": -52.6}, "400 °C": {"r²SCAN": -32.5, "r²SCAN+rVV10": -33.5, "PBEsol": -32.3, "RPBE": -29.1}, "800 °C": {"r²SCAN": -20.3, "r²SCAN+rVV10": -20.9, "PBEsol": -20.3, "RPBE": -18.2}}, "in r²SCAN": {"form": "The guest is on a site of N, 0.02 Å from its centre.", "guest's nearest atoms' distances, Å": {"Mo": [2.29, 2.31, 2.31, 2.33, 2.33, 2.34], "N": [2.89, 2.89, 2.93, 2.93, 2.95, 2.95]}, "guest's Bader charge, e": -0.9, "guest's Bader volume, Å³": 13.3, "quanta of the guest's vibrations, meV": [54, 59, 63], "relaxation volume, Å³": 9.8, "strain energy of the fixed cell, eV": 0.11, "atoms around the guest (x y z from it, Å)": "Mo 1.59 0.00 1.65; Mo -1.34 -1.58 -1.02; Mo -1.34 1.58 -1.02; Mo 1.57 -1.56 -0.72; Mo 1.57 1.56 -0.72; Mo -1.31 0.00 1.94; N 0.01 2.89 0.05; N 0.01 -2.89 0.05; N 0.18 1.48 -2.52; N 0.18 -1.48 -2.52; N 0.19 -1.43 2.57; N 0.19 1.43 2.57; N -2.63 -1.44 0.86; N -2.63 1.44 0.86; N -2.76 0.00 -1.70; N 2.82 0.00 -1.68; N 3.03 -1.43 0.84; N 3.03 1.43 0.84; Mo -1.28 0.00 -3.21"}}}, "notes_on_the_results": {"doubts": ["The fixed cell holds 0.44 eV of strain with the lowest interstitial, and in a larger one its energy would probably be lower by half of that or more."]}, "run_times": ["a perfect crystal, relaxed in r²SCAN in VASP, 3 runs (1 to 8 atoms): 80 to 1,858 s each on 32 vCPUs (AMD EPYC).", "a perfect crystal, relaxed in PBEsol in VASP, 2 runs (1 to 8 atoms): 40 to 996 s each on 32 vCPUs (AMD EPYC).", "a perfect crystal, relaxed in RPBE in VASP, 2 runs (1 to 8 atoms): 49 to 1,323 s each on 32 vCPUs (AMD EPYC).", "a perfect crystal, relaxed in r²SCAN+rVV10 in VASP, 2 runs (1 to 8 atoms): 50 to 1,572 s each on 32 vCPUs (AMD EPYC).", "a reference gas, relaxed in r²SCAN in VASP, with its vibrations, 4 runs (2 to 4 atoms): 186 to 377 s each on 16 vCPUs (AMD EPYC).", "a reference gas, relaxed in PBEsol in VASP, with its vibrations, 4 runs (2 to 4 atoms): 65 to 195 s each on 16 vCPUs (AMD EPYC, Intel Xeon).", "a reference gas, relaxed in RPBE in VASP, with its vibrations, 4 runs (2 to 4 atoms): 90 to 185 s each on 16 vCPUs (AMD EPYC).", "a reference gas, relaxed in r²SCAN+rVV10 in VASP, with its vibrations, 4 runs (2 to 4 atoms): 446 to 1,448 s each on 16 vCPUs (AMD EPYC).", "single points in r²SCAN and r²SCAN+rVV10 in VASP, with Bader charges by critic2, and r²SCAN's levels on the fine mesh, 13 runs (95 to 97 atoms): 2,908 to 15,031 s each on 32 vCPUs (AMD EPYC, Intel Xeon).", "a PBEsol single point in VASP, on the coarse mesh, 13 runs (95 to 97 atoms): 409 to 642 s each on 16 vCPUs (AMD EPYC, Intel Xeon).", "a RPBE single point in VASP, on the coarse mesh, 13 runs (95 to 97 atoms): 488 to 766 s each on 16 vCPUs (AMD EPYC, Intel Xeon).", "a search for forms and paths with the learned potential PET-OMat-S 1.0, which only proposes structures (97 atoms): 2,182 s on 8 vCPUs (AMD EPYC).", "a search for forms and paths with the learned potential PET-MAD-S 1.6, which only proposes structures (97 atoms): 2,448 s on 8 vCPUs (Intel Xeon).", "the choice of the next runs, with any further paths from the learned potential PET-OMat-S 1.0, 18 runs: 3 to 187 s each on 4 vCPUs (AMD EPYC, Intel Xeon).", "a r²SCAN single point in VASP, to screen a proposed structure, 106 runs (95 to 97 atoms): 364 to 1,449 s each on 16 vCPUs (AMD EPYC, Intel Xeon).", "a r²SCAN relaxation in VASP, with the guest's force constants, 12 runs (96 to 97 atoms): 1,603 to 5,003 s each on 32 vCPUs (AMD EPYC, Intel Xeon).", "a r²SCAN search for a saddle in VASP, with the guest's force constants and a descent to its ends, 13 runs (97 atoms): 2,449 to 10,249 s each on 32 vCPUs (AMD EPYC, Intel Xeon).", "PBEsol single points in VASP, with and without spin, 4 runs (96 to 97 atoms): 1,115 to 1,549 s each on 16 vCPUs (AMD EPYC, Intel Xeon).", "a search for single sites' forms with the learned potential PET-MAD-S 1.6, which only proposes structures, 2 runs (95 atoms): 466 to 624 s each on 4 vCPUs (AMD EPYC).", "a search for single sites' forms with the learned potential PET-OMat-S 1.0, which only proposes structures, 2 runs (95 atoms): 341 to 469 s each on 4 vCPUs (AMD EPYC).", "a r²SCAN relaxation in VASP, 2 runs (95 atoms): 708 to 2,283 s each on 32 vCPUs (Intel Xeon).", "a search for the guest's forms at a vacancy with the learned potential PET-OMat-S 1.0, which only proposes structures, 4 runs (96 atoms): 169 to 393 s each on 8 vCPUs (AMD EPYC).", "a search for the guest's forms at a vacancy with the learned potential PET-MAD-S 1.6, which only proposes structures, 2 runs (96 atoms): 212 to 272 s each on 8 vCPUs (AMD EPYC)."]}